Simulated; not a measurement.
{"subject": "Diffusion of Cl along the Σ17 (530)[001] symmetric tilt boundary of Mo (bcc)", "series": ["Solutes and the host's own atoms diffusing along the Σ17 (530)[001] symmetric tilt boundary of Mo (bcc), in which the moving element changes", "Diffusion of Cl along grain boundaries of Mo (bcc), in which the boundary changes", "Diffusion of Cl along the Σ17 (530)[001] symmetric tilt boundary of metals, in which the host changes"], "method": "Plane-wave PAW r²SCAN, at a cutoff of 450 eV, with no spin–orbit coupling, zero-point energy, tunnelling or entropy. The periodic cell has 144 sites and one defect, 9.5 Å from its images. Its size is fixed, as are the atoms at its second boundary, 13.2 Å away. The perfect crystal's cell has 128 sites, and meshes that are about as dense. A learned potential proposed the defect's forms and the hops between them, some of several atoms at once, within about 4.5 Å of the boundary. An optimiser of ours then relaxed on r²SCAN's forces the forms that might be lowest, and the forms and saddles of the lowest routes, aiming at 0.03 eV/Å, on 4 k-points and with a Gaussian smearing of 0.25 eV. Those runs had no spin. It passed by those of the host's hops that the potential, corrected by the case's DFT results, put about 0.3 eV or more under their route's top. Hops in which atoms pass from site to site in a ring round the cell were left out. Each relaxed hop was traced from end to end, in steps that move no atom by more than about 1 Å, so a short one may have no points but its ends and its top. No frequencies were calculated. Each energy is a single point on 25 k-points, with a search for lower electronic states, extrapolated from a smearing of 0.15 eV. There the program solves a few k-points and interpolates to the rest, and the search's trials take a coarser mesh. The other methods are such single points on r²SCAN's deciding structures, on 25 k-points, scaled to their own volume of Mo: PBEsol (390 eV, lengths × 0.9932) and RPBE (390 eV, lengths × 1.008). Lengths, charges and moments are r²SCAN's. A route is a chain of hops that carries Cl on without end, at least partly along the named direction, and its migration barrier is its highest point over that defect's lowest form. A guest and its vacancy or extra atom travel together, within about half the cell's width, so routes on which they part are left out. Each activation energy counts from the lowest state in its own cell, so where the boundary binds the mover it can have a higher one than the crystal and still carry more. An activation energy adds the cost of forming that defect from the lowest state of Cl in the same cell, with the host's atoms taken from or given to the perfect crystal.", "known_errors": "In random cases without a gap, a second search, twice as hard and on another potential, changed the easiest direction's value by 0.03 eV on average (2% of the mean value), and by over 0.1 eV in 4 of 32, and the other direction's by 0.02 eV on average (1% of the mean value), and by over 0.1 eV in 3 of 32. In tests, mostly of metals' grain boundaries, a new search in a cell of about twice the area changed the easiest direction's value by 0.15 eV on average (8% of the mean value), and by over 0.1 eV in 7 of 12, and the other direction's by 0.13 eV on average (6% of the mean value), and by over 0.1 eV in 3 of 11. One ordered boundary or interface at 0 K isn't a real one, which is more disordered and has many routes.", "lab_check": "This sort missed its lab check, of activation energies in metals. Differences between guests in one metal were off by 0.41 eV, or 148% of their measured size. Differences between metals' self-diffusion were off by 0.50 eV, or 54% of their measured size. Most guests' measurements are of the triple product, which includes segregation, and were compared with the route's top over the guest in the perfect crystal. The median of three of our higher-energy boundaries stood for a polycrystal. Each was taken in its easiest direction, though a real polycrystal needs the harder ones too.", "clean_boundary": {"method": "r²SCAN", "crystal": "bcc", "sigma": 17, "disorientation_deg": 28.07, "energy_J_m2": 2.053, "excess_volume_A": 0.22, "work_of_separation_J_m2": 4.55, "roomiest_hole_radius_A": 2.0, "roomiest_hole_radius_in_the_bulk_A": 1.76, "repeat_in_coincidence_cells": 1, "found_by": "A search of 2,924 trials on interatomic potentials, ranked by the learned PET-MAD, varied the grains' slide, the boundary's number of atoms and its repeat, at the crystal's composition. r²SCAN relaxed the lowest candidates, and this is the lowest of those that ended soundly, or the simplest that ties with it."}, "in_the_perfect_crystal": [{"defect": "Cl on a site", "searched": {"PET-MAD": {"starts": 5, "forms": 1}, "r²SCAN": {"forms": 1}}, "forms": [{"form": "A", "Cl": {"neighbours_A": {"Mo": [2.49, 2.49, 2.49, 2.49]}, "next_atom_beyond_those_A": 2.77, "Voronoi_volume_A3": 15.7, "from_the_nearest_Mo_site_A": 0.47, "Bader_charge_e": -0.8}, "over_the_lowest_form_eV": {"r²SCAN": 0.0}}], "lowest_form_over_the_lowest_state_of_Cl_here_eV": {"r²SCAN": 0.0, "PBEsol": 0.0, "RPBE": 0.0}}, {"defect": "Cl in place of Mo, with one Mo vacancy", "not_calculated": "The learned potential put this defect's forms, and any routes that it found, over 1 eV above another's."}, {"defect": "Cl as an interstitial, or on a site beside an interstitial Mo atom", "searched": {"PET-MAD": {"starts": 42, "forms": 2, "paths": 99}, "r²SCAN": {"forms": 2, "paths": 4, "further_tops_looked_at": 4}}, "forms": [{"form": "A", "Cl": {"neighbours_A": {"Mo": [2.17, 2.17, 2.17, 2.17]}, "next_atom_beyond_those_A": 2.86, "Voronoi_volume_A3": 12.3, "from_the_nearest_Mo_site_A": 1.76, "Bader_charge_e": -0.99}, "over_the_lowest_form_eV": {"r²SCAN": 0.0}}], "lowest_form_over_the_lowest_state_of_Cl_here_eV": {"r²SCAN": 2.98, "PBEsol": 3.1, "RPBE": 2.92}, "main_hops": [{"hop": 1, "between_forms": ["A", "A"], "atoms_that_move_A": [["Cl", 1.11]], "Cl_at_the_top": {"neighbours_A": {"Mo": [2.15, 2.15, 2.17, 2.38, 2.4]}, "next_atom_beyond_those_A": 2.9, "Voronoi_volume_A3": 12.5, "Bader_charge_e": -0.99}, "top_over_its_two_ends_eV": {"r²SCAN": [0.09, 0.09]}, "top_over_the_lowest_form_eV": {"r²SCAN": 0.09}}], "lowest_route_in_any_direction": {"hops_in_a_repeat": 3, "repeat_A": 2.74, "highest_hop": 1, "migration_barrier_eV": {"r²SCAN": 0.09, "PBEsol": 0.06, "RPBE": 0.08}}}], "at_the_boundary": [{"defect": "Cl on a site", "searched": {"PET-MAD": {"starts": 24, "forms": 8}, "r²SCAN": {"forms": 1}}, "forms": [{"form": "A", "Cl": {"height_A": 0.63, "neighbours_A": {"Mo": [2.4, 2.4, 2.42, 2.44, 2.68]}, "next_atom_beyond_those_A": 3.1, "Voronoi_volume_A3": 16.3, "from_the_nearest_Mo_site_A": 0.73, "Bader_charge_e": -0.84}, "over_the_lowest_form_eV": {"r²SCAN": 0.0}}], "lowest_form_over_the_lowest_state_of_Cl_here_eV": {"r²SCAN": 0.0, "PBEsol": 0.0, "RPBE": 0.0}}, {"defect": "Cl in place of Mo, with one Mo vacancy", "searched": {"PET-MAD": {"starts": 284, "forms": 252, "paths": 725}, "r²SCAN": {"forms": 17, "paths": 10, "further_tops_looked_at": 12}}, "forms": [{"form": "A", "Cl": {"height_A": 0.67, "neighbours_A": {"Mo": [2.44, 2.45, 2.5, 2.51, 2.56]}, "next_atom_beyond_those_A": 2.94, "Voronoi_volume_A3": 16.5, "from_the_nearest_Mo_site_A": 0.98, "Bader_charge_e": -0.86}, "emptiest_Mo_site_before_it_was_emptied": {"height_A": 0.52, "neighbours_A": {"Mo": [2.45, 2.52, 2.68, 2.74, 2.75, 2.79, 2.9, 2.99, 3.07, 3.15, 3.15, 3.2]}, "next_atom_beyond_those_A": 3.53, "Voronoi_volume_A3": 15.9}, "nearest_atom_to_that_site_now_A": 1.98, "Cl_to_that_A": 3.38, "over_the_lowest_form_eV": {"r²SCAN": 0.0}}, {"form": "B", "Cl": {"height_A": 0.39, "neighbours_A": {"Mo": [2.38, 2.4, 2.42, 2.43, 2.67, 2.96]}, "next_atom_beyond_those_A": 3.33, "Voronoi_volume_A3": 17.2, "from_the_nearest_Mo_site_A": 1.33, "Bader_charge_e": -0.88}, "emptiest_Mo_site_before_it_was_emptied": {"height_A": 1.61, "neighbours_A": {"Mo": [2.45, 2.57, 2.65, 2.68, 2.7, 2.71, 2.9, 3.04, 3.06]}, "next_atom_beyond_those_A": 3.15, "Voronoi_volume_A3": 15.4}, "nearest_atom_to_that_site_now_A": 1.63, "Cl_to_that_A": 1.63, "over_the_lowest_form_eV": {"r²SCAN": 0.06}}, {"form": "C", "Cl": {"height_A": 0.56, "neighbours_A": {"Mo": [2.4, 2.45, 2.47, 2.51, 2.73, 2.78]}, "next_atom_beyond_those_A": 3.04, "Voronoi_volume_A3": 16.5, "from_the_nearest_Mo_site_A": 0.97, "Bader_charge_e": -0.86}, "emptiest_Mo_site_before_it_was_emptied": {"height_A": 0.52, "neighbours_A": {"Mo": [2.45, 2.52, 2.68, 2.74, 2.75, 2.79, 2.9, 2.99, 3.07, 3.15, 3.15, 3.2]}, "next_atom_beyond_those_A": 3.53, "Voronoi_volume_A3": 15.9}, "nearest_atom_to_that_site_now_A": 2.09, "Cl_to_that_A": 3.05, "over_the_lowest_form_eV": {"r²SCAN": 0.09}}, {"form": "D", "Cl": {"height_A": 0.41, "neighbours_A": {"Mo": [2.48, 2.54, 2.6, 2.7, 2.83, 2.91, 3.03]}, "next_atom_beyond_those_A": 3.52, "Voronoi_volume_A3": 19.7, "from_the_nearest_Mo_site_A": 1.21, "Bader_charge_e": -0.77}, "emptiest_Mo_site_before_it_was_emptied": {"height_A": 0.65, "neighbours_A": {"Mo": [2.68, 2.68, 2.74, 2.77, 2.79, 2.87, 3.04, 3.15, 3.15, 3.17, 3.25, 3.28, 3.29]}, "next_atom_beyond_those_A": 3.44, "Voronoi_volume_A3": 17.6}, "nearest_atom_to_that_site_now_A": 1.63, "Cl_to_that_A": 1.63, "over_the_lowest_form_eV": {"r²SCAN": 0.59}}, {"form": "E", "Cl": {"height_A": 0.62, "neighbours_A": {"Mo": [2.47, 2.49, 2.57]}, "next_atom_beyond_those_A": 2.88, "Voronoi_volume_A3": 19.8, "from_the_nearest_Mo_site_A": 0.95, "Bader_charge_e": -0.74}, "emptiest_Mo_site_before_it_was_emptied": {"height_A": 0.52, "neighbours_A": {"Mo": [2.45, 2.52, 2.68, 2.74, 2.75, 2.79, 2.9, 2.99, 3.07, 3.15, 3.15, 3.2]}, "next_atom_beyond_those_A": 3.53, "Voronoi_volume_A3": 15.9}, "nearest_atom_to_that_site_now_A": 2.05, "Cl_to_that_A": 2.05, "over_the_lowest_form_eV": {"r²SCAN": 0.67}}, {"form": "F", "Cl": {"height_A": 0.37, "neighbours_A": {"Mo": [2.39, 2.42, 2.42, 2.5, 2.53]}, "next_atom_beyond_those_A": 3.08, "Voronoi_volume_A3": 16.2, "from_the_nearest_Mo_site_A": 0.8, "Bader_charge_e": -0.84}, "emptiest_Mo_site_before_it_was_emptied": {"height_A": 0.52, "neighbours_A": {"Mo": [2.45, 2.52, 2.68, 2.74, 2.75, 2.79, 2.9, 2.99, 3.07, 3.15, 3.15, 3.2]}, "next_atom_beyond_those_A": 3.53, "Voronoi_volume_A3": 15.9}, "nearest_atom_to_that_site_now_A": 2.0, "Cl_to_that_A": 4.16, "over_the_lowest_form_eV": {"r²SCAN": 0.74}}, {"form": "G", "Cl": {"height_A": 0.68, "neighbours_A": {"Mo": [2.41, 2.41, 2.5, 2.57, 2.63]}, "next_atom_beyond_those_A": 2.91, "Voronoi_volume_A3": 16.3, "from_the_nearest_Mo_site_A": 0.97, "Bader_charge_e": -0.85}, "emptiest_Mo_site_before_it_was_emptied": {"height_A": 0.52, "neighbours_A": {"Mo": [2.45, 2.52, 2.68, 2.74, 2.75, 2.79, 2.9, 2.99, 3.07, 3.15, 3.15, 3.2]}, "next_atom_beyond_those_A": 3.53, "Voronoi_volume_A3": 15.9}, "nearest_atom_to_that_site_now_A": 2.17, "Cl_to_that_A": 3.9, "over_the_lowest_form_eV": {"r²SCAN": 0.91}}, {"form": "H", "Cl": {"height_A": 0.75, "neighbours_A": {"Mo": [2.39, 2.43, 2.51, 2.51, 2.7, 2.93]}, "next_atom_beyond_those_A": 3.11, "Voronoi_volume_A3": 16.5, "from_the_nearest_Mo_site_A": 1.02, "Bader_charge_e": -0.85}, "emptiest_Mo_site_before_it_was_emptied": {"height_A": 1.61, "neighbours_A": {"Mo": [2.45, 2.57, 2.65, 2.68, 2.7, 2.71, 2.9, 3.04, 3.06]}, "next_atom_beyond_those_A": 3.15, "Voronoi_volume_A3": 15.4}, "nearest_atom_to_that_site_now_A": 2.08, "Cl_to_that_A": 3.62, "over_the_lowest_form_eV": {"r²SCAN": 1.0}}], "lowest_form_over_the_lowest_state_of_Cl_here_eV": {"r²SCAN": 0.59, "PBEsol": 0.68, "RPBE": 0.59}, "main_hops": [{"hop": 1, "between_forms": ["one that isn't listed", "one that isn't listed"], "atoms_that_move_A": [["Mo", 2.53], ["Mo", 2.29], ["Cl", 1.04]], "Cl_at_the_top": {"height_A": 0.97, "neighbours_A": {"Mo": [2.44, 2.46, 2.46, 2.53, 2.53, 2.7]}, "next_atom_beyond_those_A": 3.08, "Voronoi_volume_A3": 16.0, "Bader_charge_e": -0.88}, "top_over_the_lowest_form_eV": {"r²SCAN": 1.63}}, {"hop": 2, "between_forms": ["H", "E"], "atoms_that_move_A": [["Mo", 2.45], ["Cl", 1.28]], "Cl_at_the_top": {"height_A": 0.58, "neighbours_A": {"Mo": [2.46, 2.46, 2.61, 2.61, 2.78, 2.92]}, "next_atom_beyond_those_A": 3.2, "Voronoi_volume_A3": 18.2, "Bader_charge_e": -0.79}, "top_over_its_two_ends_eV": {"r²SCAN": [0.65, 0.98]}, "top_over_the_lowest_form_eV": {"r²SCAN": 1.65}}, {"hop": 3, "between_forms": ["G", "H"], "atoms_that_move_A": [["Mo", 1.8]], "Mo_at_the_top": {"height_A": 0.48, "neighbours_A": {"Mo": [2.62, 2.64, 2.82, 2.88, 2.91, 2.91, 3.13, 3.23, 3.24]}, "next_atom_beyond_those_A": 3.39, "Voronoi_volume_A3": 19.9, "Bader_charge_e": 0.14}, "top_over_its_two_ends_eV": {"r²SCAN": [0.74, 0.65]}, "top_over_the_lowest_form_eV": {"r²SCAN": 1.65}}, {"hop": 4, "between_forms": ["F", "G"], "atoms_that_move_A": [["Cl", 3.28], ["Mo", 1.17]], "Cl_at_the_top": {"height_A": 0.17, "neighbours_A": {"Mo": [2.28, 2.28, 2.35]}, "next_atom_beyond_those_A": 2.69, "Voronoi_volume_A3": 18.0, "Bader_charge_e": -0.82}, "top_over_its_two_ends_eV": {"r²SCAN": [0.99, 0.83]}, "top_over_the_lowest_form_eV": {"r²SCAN": 1.74}}, {"hop": 5, "between_forms": ["D", "G"], "atoms_that_move_A": [["Mo", 2.48]], "Mo_at_the_top": {"height_A": 0.22, "neighbours_A": {"Cl": [2.53], "Mo": [2.53, 2.57, 2.6, 2.62]}, "next_atom_beyond_those_A": 2.98, "Voronoi_volume_A3": 18.3, "Bader_charge_e": 0.22}, "top_over_its_two_ends_eV": {"r²SCAN": [1.15, 0.83]}, "top_over_the_lowest_form_eV": {"r²SCAN": 1.74}}], "lowest_route_along_[001]": {"hops_in_a_repeat": 8, "repeat_A": {"[001]": 3.15, "[3-50]": 0.0}, "highest_hop": 5, "migration_barrier_eV": {"r²SCAN": 1.74, "PBEsol": 1.76, "RPBE": 1.57}}, "lowest_route_along_[3-50]": {"hops_in_a_repeat": 22, "repeat_A": {"[001]": 1.58, "[3-50]": 9.19}, "highest_hop": 4, "migration_barrier_eV": {"r²SCAN": 1.74, "PBEsol": 1.84, "RPBE": 1.57}}}, {"defect": "Cl as an interstitial, or on a site beside an interstitial Mo atom", "searched": {"PET-MAD": {"starts": 206, "forms": 62, "paths": 667}, "r²SCAN": {"forms": 5, "paths": 5, "further_tops_looked_at": 23}}, "forms": [{"form": "A", "Cl": {"height_A": 0.17, "neighbours_A": {"Mo": [2.29, 2.33, 2.39, 2.44, 2.46, 2.55]}, "next_atom_beyond_those_A": 3.13, "Voronoi_volume_A3": 14.3, "from_the_nearest_Mo_site_A": 1.66, "Bader_charge_e": -0.93}, "host_atoms_well_off_their_sites": 1, "over_the_lowest_form_eV": {"r²SCAN": 0.0}}, {"form": "B", "Cl": {"height_A": 0.88, "neighbours_A": {"Mo": [2.29, 2.33, 2.4, 2.4, 2.41, 2.71]}, "next_atom_beyond_those_A": 3.07, "Voronoi_volume_A3": 14.5, "from_the_nearest_Mo_site_A": 1.44, "Bader_charge_e": -0.92}, "host_atoms_well_off_their_sites": 1, "over_the_lowest_form_eV": {"r²SCAN": 0.08}}, {"form": "C", "Cl": {"height_A": 0.53, "neighbours_A": {"Mo": [2.26, 2.27, 2.37, 2.4, 2.57, 2.62, 2.62, 2.66]}, "next_atom_beyond_those_A": 3.3, "Voronoi_volume_A3": 12.5, "from_the_nearest_Mo_site_A": 1.67, "Bader_charge_e": -1.08}, "over_the_lowest_form_eV": {"r²SCAN": 0.18}}], "lowest_form_over_the_lowest_state_of_Cl_here_eV": {"r²SCAN": 0.22, "PBEsol": 0.14, "RPBE": 0.23}, "main_hops": [{"hop": 1, "between_forms": ["A", "C"], "atoms_that_move_A": [["Cl", 2.62], ["Mo", 1.51]], "Cl_at_the_top": {"height_A": 0.5, "neighbours_A": {"Mo": [2.32, 2.34, 2.43, 2.48, 2.55, 2.66, 2.71]}, "next_atom_beyond_those_A": 3.09, "Voronoi_volume_A3": 14.2, "Bader_charge_e": -0.95}, "top_over_its_two_ends_eV": {"r²SCAN": [1.32, 1.15]}, "top_over_the_lowest_form_eV": {"r²SCAN": 1.32}}, {"hop": 2, "between_forms": ["B", "C"], "atoms_that_move_A": [["Cl", 4.36], ["Mo", 0.89]], "Cl_at_the_top": {"height_A": 0.66, "neighbours_A": {"Mo": [2.23, 2.25, 2.33, 2.33, 2.42]}, "next_atom_beyond_those_A": 3.07, "Voronoi_volume_A3": 13.9, "Bader_charge_e": -0.95}, "top_over_its_two_ends_eV": {"r²SCAN": [2.24, 2.14]}, "top_over_the_lowest_form_eV": {"r²SCAN": 2.32}}], "lowest_route_along_[001]": {"hops_in_a_repeat": 2, "repeat_A": {"[001]": 3.15, "[3-50]": 0.0}, "highest_hop": 1, "migration_barrier_eV": {"r²SCAN": 1.32, "PBEsol": 1.35, "RPBE": 1.23}}, "lowest_route_along_[3-50]": {"hops_in_a_repeat": 6, "repeat_A": {"[001]": 7.88, "[3-50]": 9.19}, "highest_hop": 2, "migration_barrier_eV": {"r²SCAN": 2.32, "PBEsol": 2.35, "RPBE": 2.14}}}], "result": {"in the perfect crystal": {"carried_in_r²SCAN_by": "Cl as an interstitial, or on a site beside an interstitial Mo atom", "activation_energy_eV": {"r²SCAN": 3.07, "PBEsol": 3.16, "RPBE": 2.99}}, "along [001]": {"carried_in_r²SCAN_by": "Cl as an interstitial, or on a site beside an interstitial Mo atom", "activation_energy_eV": {"r²SCAN": 1.55, "PBEsol": 1.49, "RPBE": 1.47}}, "along [3-50]": {"carried_in_r²SCAN_by": "Cl in place of Mo, with one Mo vacancy", "activation_energy_eV": {"r²SCAN": 2.33, "PBEsol": 2.49, "RPBE": 2.16}}, "segregation_energy_eV_negative_if_bound": {"r²SCAN": -2.04, "PBEsol": -1.7, "RPBE": -1.76}, "easiest_top_over_the_lowest_state_in_the_perfect_crystal_eV": {"r²SCAN": -0.5, "PBEsol": -0.21, "RPBE": -0.3}, "easiest_direction_less_the_perfect_crystal_eV": {"r²SCAN": -1.52, "PBEsol": -1.67, "RPBE": -1.52}, "agreement": "The methods agree on the sign. In r²SCAN, PBEsol and RPBE the activation energy is lower along the boundary. They span 0.15 eV, or 9% of the largest.", "with_the_segregation_energy_counted": {"about": "That difference plus the segregation energy is the change in the activation energy of the flux of Cl, while it's dilute and in equilibrium with the perfect crystal. A strongly bound one soon fills its sites, and then gains less.", "easiest_direction_less_the_perfect_crystal_eV": {"r²SCAN": -3.56, "PBEsol": -3.37, "RPBE": -3.29}, "agreement": "The methods agree on the sign. In r²SCAN, PBEsol and RPBE that flux has a lower activation energy along the boundary. They span 0.27 eV, or 8% of the largest."}, "log10_rates": {"about": "The common logarithm of (kT/h) exp(−E/kT), per second, with that activation energy as E. The prefactor is assumed, and entropies and correlation are left out, so it may be off by a few powers of ten.", "at_100_C": {"easiest direction": {"r²SCAN": -8.0, "PBEsol": -7.2, "RPBE": -7.0, "spread": 1.0}, "perfect crystal": {"r²SCAN": -28.6, "PBEsol": -29.8, "RPBE": -27.5, "spread": 2.3}}, "at_400_C": {"easiest direction": {"r²SCAN": 1.5, "PBEsol": 2.0, "RPBE": 2.1, "spread": 0.6}, "perfect crystal": {"r²SCAN": -9.8, "PBEsol": -10.5, "RPBE": -9.2, "spread": 1.3}}}}, "structures": {"of": "Cl as an interstitial, or on a site beside an interstitial Mo atom, at the boundary, relaxed in r²SCAN", "cell_A": [[9.4523, 0.0, 0.0], [4.7262, 9.186, 0.0], [0.0, 0.0, 26.3686]], "boundary_at_z_A": 13.18, "symbols": "Mo Mo Mo Mo Mo Mo Mo Mo Mo Mo Mo Mo Mo Mo Mo Mo Mo Mo Mo Mo Mo Mo Mo Mo Mo Mo Mo Mo Mo Mo Mo Mo Mo Mo Mo Mo Mo Mo Mo Mo Mo Mo Mo Mo Mo Mo Mo Mo Mo Mo Mo Mo Mo Mo Mo Mo Mo Mo Mo Mo Mo Mo Mo Mo Mo Mo Mo Mo Mo Mo Mo Mo Mo Mo Mo Mo Mo Mo Mo Mo Mo Mo Mo Mo Mo Mo Mo Mo Mo Mo Mo Mo Mo Mo Mo Mo Mo Mo Mo Mo Mo Mo Mo Mo Mo Mo Mo Mo Mo Mo Mo Mo Mo Mo Mo Mo Mo Mo Mo Mo Mo Mo Mo Mo Mo Mo Mo Mo Mo Mo Mo Mo Mo Mo Mo Mo Mo Mo Mo Mo Mo Mo Mo Mo Cl", "lowest_form_A": [[0.13, 4.9, 0.52], [1.66, 7.1, 0.65], [2.12, 0.15, 1.61], [0.5, 2.29, 1.95], [-0.29, 6.89, 24.42], [1.33, 4.75, 24.76], [2.45, 2.51, 25.72], [0.92, 0.31, 25.84], [3.28, 4.9, 0.52], [4.81, 7.1, 0.65], [5.27, 0.15, 1.61], [3.65, 2.29, 1.95], [2.86, 6.89, 24.42], [4.48, 4.75, 24.76], [5.6, 2.51, 25.72], [4.07, 0.31, 25.84], [6.44, 4.9, 0.52], [7.96, 7.1, 0.65], [8.42, 0.15, 1.61], [6.8, 2.29, 1.95], [6.01, 6.89, 24.42], [7.63, 4.75, 24.76], [8.75, 2.51, 25.72], [7.22, 0.31, 25.84], [1.9, 4.45, 2.57], [0.34, 6.64, 3.02], [-1.14, 8.76, 3.63], [2.01, 1.78, 4.16], [0.41, 3.93, 4.68], [1.98, 6.09, 5.21], [0.42, 8.25, 5.76], [0.42, 1.23, 6.29], [1.99, 3.4, 6.84], [0.42, 5.56, 7.36], [-1.14, 7.71, 7.91], [2.02, 0.68, 8.43], [0.42, 2.84, 8.98], [1.99, 5.04, 9.51], [0.5, 7.16, 10.1], [0.48, 0.14, 10.54], [1.95, 2.31, 11.07], [0.3, 4.5, 11.57], [-0.88, 6.71, 12.48], [0.68, 8.85, 12.66], [1.49, 4.21, 13.72], [-0.59, 2.09, 14.29], [-0.57, 8.98, 14.83], [1.05, 6.82, 15.13], [-0.36, 4.73, 15.84], [1.16, 2.55, 16.38], [2.67, 0.4, 16.86], [-0.46, 7.4, 17.39], [1.16, 5.26, 17.93], [-0.41, 3.08, 18.47], [1.14, 0.92, 19.02], [1.14, 7.96, 19.53], [-0.42, 5.8, 20.08], [1.16, 3.63, 20.61], [2.73, 1.48, 21.16], [-0.42, 8.51, 21.68], [1.19, 6.36, 22.21], [-0.37, 4.16, 22.74], [1.11, 2.04, 23.35], [1.1, 9.03, 23.8], [5.05, 4.45, 2.57], [3.49, 6.64, 3.02], [2.01, 8.76, 3.63], [5.16, 1.78, 4.16], [3.56, 3.93, 4.68], [5.14, 6.09, 5.21], [3.57, 8.25, 5.76], [3.58, 1.23, 6.28], [5.15, 3.4, 6.83], [3.57, 5.56, 7.36], [2.02, 7.71, 7.92], [5.17, 0.68, 8.44], [3.58, 2.85, 8.94], [5.14, 5.04, 9.49], [3.64, 7.16, 10.1], [3.67, 0.15, 10.55], [5.13, 2.33, 11.1], [3.47, 4.49, 11.54], [2.28, 6.67, 12.48], [3.81, 8.89, 12.63], [4.62, 4.41, 13.71], [3.79, 2.02, 13.29], [2.55, 8.94, 14.8], [4.2, 6.88, 15.14], [2.79, 4.7, 15.82], [4.33, 2.52, 16.18], [5.82, 0.39, 16.85], [2.69, 7.39, 17.39], [4.3, 5.25, 17.91], [2.74, 3.08, 18.46], [4.29, 0.93, 18.99], [4.3, 7.95, 19.54], [2.74, 5.8, 20.08], [4.31, 3.63, 20.6], [5.88, 1.48, 21.16], [2.73, 8.5, 21.69], [4.34, 6.36, 22.21], [2.78, 4.16, 22.74], [4.26, 2.04, 23.34], [4.26, 9.03, 23.8], [8.2, 4.45, 2.57], [6.64, 6.64, 3.02], [5.16, 8.77, 3.63], [8.31, 1.78, 4.16], [6.71, 3.93, 4.68], [8.29, 6.09, 5.21], [6.72, 8.25, 5.76], [6.73, 1.23, 6.29], [8.3, 3.4, 6.84], [6.73, 5.56, 7.36], [5.16, 7.71, 7.9], [8.31, 0.69, 8.45], [6.75, 2.84, 8.97], [8.29, 5.04, 9.52], [6.8, 7.16, 10.09], [6.8, 0.16, 10.59], [8.24, 2.32, 11.2], [6.61, 4.48, 11.56], [5.41, 6.71, 12.39], [7.03, 8.79, 12.63], [7.77, 4.39, 13.73], [6.32, 2.04, 13.72], [5.65, 8.96, 14.81], [7.34, 6.87, 15.16], [5.95, 4.72, 15.82], [7.43, 2.54, 16.35], [8.96, 0.38, 16.9], [5.84, 7.39, 17.39], [7.45, 5.26, 17.94], [5.87, 3.08, 18.46], [7.44, 0.92, 19.02], [7.45, 7.96, 19.53], [5.89, 5.8, 20.08], [7.46, 3.63, 20.62], [9.03, 1.48, 21.16], [5.88, 8.5, 21.69], [7.49, 6.36, 22.21], [5.93, 4.16, 22.74], [7.41, 2.04, 23.35], [7.41, 9.03, 23.8], [1.48, 1.8, 13.35]], "top_of_the_easiest_route_A": [[0.13, 4.9, 0.52], [1.66, 7.1, 0.65], [2.12, 0.15, 1.61], [0.5, 2.29, 1.95], [-0.29, 6.89, 24.42], [1.33, 4.75, 24.76], [2.45, 2.51, 25.72], [0.92, 0.31, 25.84], [3.28, 4.9, 0.52], [4.81, 7.1, 0.65], [5.27, 0.15, 1.61], [3.65, 2.29, 1.95], [2.86, 6.89, 24.42], [4.48, 4.75, 24.76], [5.6, 2.51, 25.72], [4.07, 0.31, 25.84], [6.44, 4.9, 0.52], [7.96, 7.1, 0.65], [8.42, 0.15, 1.61], [6.8, 2.29, 1.95], [6.01, 6.89, 24.42], [7.63, 4.75, 24.76], [8.75, 2.51, 25.72], [7.22, 0.31, 25.84], [1.89, 4.42, 2.56], [0.32, 6.61, 3.02], [-1.17, 8.72, 3.62], [1.97, 1.74, 4.16], [0.36, 3.88, 4.68], [1.93, 6.03, 5.2], [0.36, 8.18, 5.76], [0.36, 1.16, 6.29], [1.92, 3.31, 6.84], [0.34, 5.46, 7.37], [-1.21, 7.6, 7.88], [1.94, 0.6, 8.44], [0.31, 2.73, 9.01], [1.87, 4.91, 9.52], [0.36, 7.05, 10.14], [0.4, 0.0, 10.45], [1.7, 2.19, 11.26], [0.17, 4.34, 11.58], [-0.46, 6.51, 13.1], [0.98, 8.86, 12.72], [1.39, 4.36, 13.75], [-0.2, 2.2, 14.03], [-0.41, 9.16, 14.86], [1.23, 7.0, 15.25], [-0.3, 4.85, 15.83], [1.26, 2.68, 16.34], [2.8, 0.52, 16.9], [-0.34, 7.52, 17.42], [1.25, 5.36, 17.95], [-0.34, 3.18, 18.48], [1.22, 1.03, 19.02], [1.23, 8.05, 19.54], [-0.35, 5.88, 20.09], [1.22, 3.7, 20.62], [2.78, 1.54, 21.17], [-0.37, 8.56, 21.7], [1.23, 6.41, 22.22], [-0.34, 4.2, 22.74], [1.13, 2.07, 23.35], [1.12, 9.05, 23.8], [5.04, 4.42, 2.56], [3.47, 6.61, 3.02], [1.98, 8.72, 3.62], [5.12, 1.74, 4.16], [3.51, 3.87, 4.67], [5.08, 6.03, 5.2], [3.51, 8.18, 5.75], [3.51, 1.16, 6.29], [5.07, 3.3, 6.83], [3.48, 5.45, 7.34], [1.91, 7.61, 7.89], [5.08, 0.6, 8.44], [3.46, 2.72, 9.0], [5.01, 4.9, 9.47], [3.47, 7.05, 9.97], [3.54, -0.06, 10.47], [4.99, 2.25, 11.21], [3.27, 4.29, 11.6], [2.22, 6.64, 12.49], [4.06, 8.99, 12.65], [4.59, 4.32, 13.76], [2.89, 2.3, 14.26], [2.74, 9.16, 14.76], [4.41, 7.02, 15.03], [2.86, 4.9, 15.82], [4.43, 2.67, 16.35], [5.96, 0.51, 16.87], [2.82, 7.53, 17.39], [4.39, 5.37, 17.92], [2.81, 3.2, 18.48], [4.38, 1.02, 19.02], [4.37, 8.04, 19.53], [2.8, 5.88, 20.09], [4.37, 3.71, 20.62], [5.93, 1.54, 21.17], [2.78, 8.56, 21.69], [4.38, 6.41, 22.22], [2.81, 4.2, 22.74], [4.28, 2.07, 23.35], [4.27, 9.05, 23.8], [8.19, 4.42, 2.56], [6.62, 6.62, 3.02], [5.13, 8.72, 3.62], [8.27, 1.74, 4.16], [6.67, 3.87, 4.67], [8.23, 6.03, 5.2], [6.67, 8.18, 5.76], [6.66, 1.16, 6.28], [8.22, 3.31, 6.84], [6.64, 5.45, 7.34], [5.08, 7.6, 7.86], [8.23, 0.61, 8.42], [6.6, 2.74, 9.01], [8.17, 4.92, 9.5], [6.66, 7.02, 9.98], [6.75, 0.04, 10.5], [8.04, 2.21, 11.28], [6.46, 4.42, 11.6], [4.83, 6.47, 12.1], [6.83, 7.77, 12.66], [7.71, 4.32, 13.75], [6.12, 2.2, 14.09], [5.91, 9.2, 14.77], [7.52, 6.99, 15.33], [6.01, 4.85, 15.83], [7.57, 2.65, 16.32], [9.12, 0.51, 16.83], [5.95, 7.53, 17.4], [7.54, 5.35, 17.96], [5.97, 3.18, 18.48], [7.53, 1.02, 19.02], [7.52, 8.04, 19.55], [5.95, 5.88, 20.09], [7.52, 3.7, 20.62], [9.08, 1.54, 21.17], [5.93, 8.56, 21.7], [7.53, 6.4, 22.22], [5.95, 4.2, 22.74], [7.43, 2.07, 23.35], [7.42, 9.05, 23.8], [3.36, 0.66, 12.68]]}, "run_times": ["search for forms and paths on the learned potential PET-MAD, 29 runs (127 to 145 atoms): 3 to 2,077 s each on 8 vCPUs (AMD EPYC, Intel Xeon).", "search for forms and paths on the learned potential PET-MAD, 2 runs (143 to 145 atoms): 4,025 to 4,342 s each on 16 vCPUs (AMD EPYC, Intel Xeon).", "r²SCAN relaxations of forms, paths and saddles in the DFT code, 69 runs (128 to 145 atoms): 185 to 10,914 s each on 8 vCPUs (AMD EPYC, AMD EPYC 9755, Intel Xeon).", "r²SCAN single point, with a search for lower electronic states, in the DFT code, 19 runs (143 to 145 atoms): 48 to 70 s each on one H100.", "PBEsol stresses of the perfect crystal, for its lattice, in the DFT code (1 atoms): 5 s on 16 vCPUs (AMD EPYC).", "PBEsol single point, with a search for lower electronic states, in the DFT code, 9 runs (143 to 145 atoms): 25 to 39 s each on one H100.", "RPBE stresses of the perfect crystal, for its lattice, in the DFT code (1 atoms): 4 s on 16 vCPUs (AMD EPYC).", "RPBE single point, with a search for lower electronic states, in the DFT code, 9 runs (143 to 145 atoms): 25 to 32 s each on one H100.", "r²SCAN single point, with a search for lower electronic states, in the DFT code (144 atoms): 51 s on one H200.", "r²SCAN single point, with a search for lower electronic states, in the DFT code, 4 runs (128 to 129 atoms): 265 to 464 s each on 16 vCPUs (AMD EPYC, Intel Xeon).", "PBEsol single point, with a search for lower electronic states, in the DFT code, 3 runs (128 to 129 atoms): 278 to 486 s each on 16 vCPUs (Intel Xeon).", "RPBE single point, with a search for lower electronic states, in the DFT code, 3 runs (128 to 129 atoms): 209 to 418 s each on 16 vCPUs (AMD EPYC, Intel Xeon, Intel Xeon 6975P-C).", "PBEsol single point, with a search for lower electronic states, in the DFT code (128 atoms): 24 s on one H200.", "RPBE single point, with a search for lower electronic states, in the DFT code (128 atoms): 18 s on one H200."]}